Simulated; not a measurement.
{"material": "amorphous Si₆₆Y₃₄ oxide", "family": "silicate, aluminate and oxynitride glasses", "design": {"Al": 0, "Mg": 0, "Sr": 0, "La": 0, "Y": 34, "Sc": 0, "Ta": 0, "Ti": 0, "nitrogen": 0}, "nominal_atomic_percent": {"Si": 23.32, "Y": 12.01, "O": 64.66}, "method": "One small cell of this glass, which a learned potential quenched from the melt. r²SCAN in the DFT code relaxed the atoms without spin, in a cell whose volume the potential had set, and HSE06 was run on the result. A gap lies between a cell's highest filled and lowest empty levels at Γ, so tail and defect states count. The formation energy is from the elements' crystals and O₂ and N₂ molecules, with no correction. The quench is many orders of magnitude faster than any real melt's, and the glass has no hydrogen or pores, so a deposited film may be denser or lighter. This composition may crystallise or unmix when it is really melted.", "check_against_measurements": "None of these values has been checked against measurements.", "atoms_in_the_cell": {"O": 53, "Si": 19, "Y": 10}, "shows_crystalline_order": false, "formation_energy_ev_per_atom": -3.188, "r2scan_gap_ev": 4.368, "hse06_gap_ev": 5.435, "relaxation": {"converged": true, "steps": 7, "energy_change_ev": -0.133, "largest_force_left_ev_per_angstrom": 0.041}, "structure_from_the_learned_potential": {"cubic_cell_side_angstrom": 10.487, "positions_angstrom": {"O": [[1.296, 2.245, 8.92], [7.409, 4.065, 7.641], [1.115, 9.512, 8.261], [3.97, 3.449, 6.723], [0.636, 6.254, 4.355], [4.017, 8.762, 6.912], [8.846, 10.084, 3.669], [7.322, 6.488, 7.886], [0.618, 10.298, 4.59], [5.369, 2.668, 4.35], [8.074, 4.012, 1.56], [0.107, 2.654, 1.168], [2.613, 6.077, 9.856], [1.983, 4.663, 2.254], [9.52, 10.401, 9.605], [6.756, 6.613, 2.535], [1.937, 1.654, 3.501], [5.633, 3.932, 9.786], [6.374, 0.327, 3.667], [10.478, 7.923, 9.983], [5.481, 0.666, 6.173], [8.183, 0.903, 1.645], [7.149, 9.052, 1.755], [9.073, 8.42, 7.873], [10.031, 4.888, 0.214], [1.466, 4.167, 7.246], [9.62, 8.136, 5.183], [3.173, 0.094, 5.306], [2.233, 4.27, 4.743], [3.377, 2.744, 0.503], [9.143, 5.641, 6.084], [4.761, 5.199, 3.216], [4.3, 6.988, 1.269], [5.516, 1.438, 10.056], [7.593, 2.019, 5.464], [5.517, 3.031, 1.842], [0.781, 6.997, 6.91], [4.717, 7.785, 3.801], [9.379, 7.671, 1.904], [6.731, 8.987, 8.939], [3.386, 6.006, 6.569], [1.606, 7.324, 1.479], [3.727, 0.683, 7.985], [1.437, 1.755, 6.195], [9.138, 0.135, 6.272], [6.852, 8.398, 6.305], [10.136, 4.264, 3.136], [7.512, 1.384, 8.04], [0.666, 9.723, 1.337], [6.641, 5.398, 5.422], [9.727, 2.573, 7.143], [7.578, 6.859, 0.122], [3.022, 8.634, 10.061]], "Si": [[6.165, 1.392, 4.88], [0.848, 2.647, 7.413], [7.765, 7.518, 1.544], [7.556, 10.341, 2.682], [7.454, 8.185, 7.768], [1.122, 4.913, 3.617], [9.64, 9.709, 5.06], [10.297, 6.741, 5.693], [0.256, 8.167, 1.093], [2.913, 7.269, 0.469], [4.092, 10.357, 6.641], [10.13, 9.116, 8.878], [5.041, 6.709, 2.679], [9.693, 3.975, 1.539], [5.038, 2.795, 0.335], [2.826, 4.493, 6.336], [1.836, 0.875, 4.924], [7.658, 5.354, 6.687], [8.503, 1.556, 6.791]], "Y": [[1.65, 4.09, 10.397], [5.169, 7.191, 5.746], [2.334, 0.3, 9.561], [3.583, 3.228, 2.984], [5.552, 2.562, 7.896], [7.699, 4.949, 9.806], [2.416, 7.542, 8.02], [7.408, 0.223, 9.964], [6.735, 4.243, 3.363], [10.459, 0.896, 2.36]]}}, "structure_relaxed_by_dft": {"cubic_cell_side_angstrom": 10.487, "positions_angstrom": {"O": [[1.291, 2.244, 8.915], [7.416, 4.068, 7.649], [1.064, 9.483, 8.201], [3.943, 3.458, 6.786], [0.633, 6.219, 4.387], [4.02, 8.742, 6.885], [8.843, 10.077, 3.695], [7.251, 6.487, 7.885], [0.607, 10.325, 4.576], [5.373, 2.672, 4.397], [8.086, 4.009, 1.559], [0.116, 2.634, 1.186], [2.617, 6.076, 9.86], [1.981, 4.681, 2.27], [9.454, 10.334, 9.581], [6.801, 6.612, 2.497], [1.96, 1.66, 3.503], [5.676, 3.974, 9.835], [6.363, 0.33, 3.672], [0.029, 7.915, 9.965], [5.482, 0.649, 6.195], [8.193, 0.915, 1.68], [7.17, 9.071, 1.754], [9.042, 8.352, 7.856], [10.058, 4.891, 0.254], [1.429, 4.169, 7.237], [9.654, 8.137, 5.19], [3.171, 0.094, 5.311], [2.239, 4.241, 4.744], [3.414, 2.861, 0.567], [9.102, 5.656, 6.079], [4.798, 5.238, 3.195], [4.322, 6.996, 1.236], [5.485, 1.482, 10.054], [7.604, 1.982, 5.473], [5.562, 2.997, 1.882], [0.75, 6.942, 6.943], [4.782, 7.845, 3.732], [9.417, 7.728, 1.9], [6.687, 9.009, 8.88], [3.364, 5.998, 6.554], [1.632, 7.357, 1.48], [3.691, 0.653, 7.987], [1.434, 1.756, 6.197], [9.156, 0.112, 6.314], [6.857, 8.382, 6.252], [10.135, 4.223, 3.159], [7.492, 1.373, 8.051], [0.695, 9.761, 1.254], [6.604, 5.382, 5.433], [9.714, 2.554, 7.167], [7.641, 6.94, 0.097], [3.003, 8.636, 10.039]], "Si": [[6.159, 1.378, 4.9], [0.838, 2.644, 7.409], [7.81, 7.548, 1.537], [7.562, 10.349, 2.707], [7.422, 8.178, 7.734], [1.114, 4.886, 3.629], [9.651, 9.707, 5.076], [10.288, 6.726, 5.712], [0.291, 8.186, 1.061], [2.923, 7.281, 0.455], [4.083, 10.339, 6.647], [10.091, 9.065, 8.85], [5.084, 6.745, 2.64], [9.702, 3.955, 1.551], [5.068, 2.836, 0.367], [2.806, 4.488, 6.344], [1.841, 0.881, 4.918], [7.618, 5.362, 6.692], [8.503, 1.528, 6.816]], "Y": [[1.657, 4.103, 10.389], [5.16, 7.187, 5.688], [2.255, 0.233, 9.527], [3.593, 3.257, 2.972], [5.557, 2.594, 7.934], [7.712, 5.006, 9.815], [2.425, 7.516, 7.997], [7.366, 0.184, 9.966], [6.746, 4.25, 3.373], [10.452, 0.863, 2.38]]}}, "run_times": ["a learned potential's quench at 7 K/ps in LAMMPS, 4 melts to a run, 4 runs (399 atoms): 4,053 to 4,132 s each on 4 vCPUs (AMD EPYC).", "a learned potential's quench of 6 small cells in LAMMPS (82 atoms): 306 s on 4 vCPUs (AMD EPYC).", "r²SCAN relaxation, 6 runs (82 atoms): 29 to 74 s each on 16 vCPUs (AMD EPYC, Intel Xeon).", "r²SCAN single point, 6 runs (82 atoms): 5 to 11 s each on 16 vCPUs (AMD EPYC, Intel Xeon).", "HSE06 single point, 6 runs (82 atoms): 17 to 32 s each on 16 vCPUs (AMD EPYC)."]}